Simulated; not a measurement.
{"material": "P-3m1 CaMg₂N₂(0001) on Fdd2 Ba₃P₄(100)", "family": "junctions of semiconductors and insulators", "design": {"substrate": "Ba3P4", "film": "CaMg2N2", "fit": 1}, "method": "One abrupt interface between two stoichiometric slabs in vacuum, at 0 K, with the film strained to the substrate. Indices are on the axes of each space group's standard setting. Each crystal was relaxed beforehand in r²SCAN+rVV10 in VASP. The learned potential PET-MAD ranked its faces and endings, and with D3 chose the arrangement, and but for magnetic metals and some other magnets set the film's thinning and inner displacements and each slab's far face, which DFT holds as they are. r²SCAN+rVV10 in our DFT code (PAW, 480 eV, dipole correction) relaxed up to 6 Å on each side of the interface, and the same atoms of each slab alone, for up to three pairs of endings. The values are those of the pair with the highest work of separation less the cost of its two cuts, which is the potential's less what the bare slabs gain in DFT. Band edges are those of the unstrained bulk crystals in HSE06, plus any spin–orbit shift from r²SCAN in VASP, lined up by the atoms' potentials in each slab's middle, and followed to the interface along any field there.", "check_against_measurements": {"summary": "The valence offsets were compared with published measurements on 103 pairs, whatever face was measured, and the conduction offsets on 40, many of them derived from measured gaps. They were 0.91 and 0.93 eV off (root mean square). Half of the valence offsets were within 0.38 eV, but 19 missed by over 1 eV, and the worst by 3.9 eV. Sorted afterwards, those with a face that is said to be made neutral by a partly filled plane, or with a warning of a field, did no better than predicting no change, and those with a gap of over 6 eV were about 1.2 eV off. The work and the dipole are unchecked. About a fifth of the library was added after this comparison: most of its magnets, ordered alloys and semimetals, every crystal of over 24 atoms, and those with Pr, Nd or a noble gas.", "properties": {"valence offset": {"bar": "missed, with a mean error in a change of 0.92 eV, against a bar of 0.35 and 1.76 for predicting no change", "least_change_taken_as_resolved": "0.95 eV"}, "conduction offset": {"bar": "missed, with a mean error in a change of 0.70 eV, against a bar of 0.35 and 1.42 for predicting no change", "least_change_taken_as_resolved": "0.95 eV"}}}, "warnings": ["Nothing tests whether the two crystals would react, or whether this interface could be grown. Other faces, endings or oxygen contents can give very different values."], "caution": "Some of these results are doubtful; see the notes after them.", "substrate": {"formula": "Ba3P4", "space_group": "Fdd2", "lattice_lengths_A": [14.824, 18.217, 6.184], "face": "(100)", "cells_in_the_ending": 1, "outer_planes_before_relaxing": "P, P at 1.1 Å, Ba₃ at 2.3 Å", "hse06_gap_eV": 1.07, "r2scan_rvv10_gap_without_spin_orbit_coupling_eV": 0.64, "spin_orbit_coupling_included": true, "bare_ionisation_energy_eV": 4.16, "bare_electron_affinity_eV": 3.09}, "film": {"formula": "CaMg2N2", "space_group": "P-3m1", "lattice_lengths_A": [3.523, 3.523, 6.041], "face": "(0001)", "cells_in_the_ending": 1, "outer_planes_before_relaxing": "Mg, N at 0.6 Å, Ca at 2.2 Å", "note": "The lattice lengths are the unstrained crystal's, and the bare levels the strained film's.", "hse06_gap_eV": 3.31, "r2scan_rvv10_gap_without_spin_orbit_coupling_eV": 2.78, "spin_orbit_coupling_included": false, "bare_ionisation_energy_eV": 4.02, "bare_electron_affinity_eV": 0.71}, "fit": "5 cells of CaMg₂N₂(0001) on 1 of Ba₃P₄(100), with [1-100] along [001], in 56.3 Å² and 117 atoms; the film is strained by +3.4% and +1.3% in the plane and −1.4% along its normal", "values": {"valence_offset_eV": -0.44, "conduction_offset_eV": 1.8, "work_of_separation_J_per_m2": 0.9, "shortest_distance_across_A": 1.84, "interface_dipole_eV": -0.58, "alignment": "straddling (type I), with the lower conduction edge in Ba₃P₄ and the higher valence edge in Ba₃P₄"}, "standard_errors": {}, "definitions": {"valence_offset_eV": "The film's valence edge less the substrate's.", "conduction_offset_eV": "The film's conduction edge less the substrate's.", "work_of_separation_J_per_m2": "The energy to part the interface into two relaxed slabs, with the film still strained.", "shortest_distance_across_A": "The shortest distance between an atom of the substrate and one of the film.", "interface_dipole_eV": "How far joining raises the film's levels against the substrate's, from where a common vacuum level puts them."}, "search": ["the learned potential PET-MAD, with D3's dispersion, relaxed 32 placings, and has a work of separation of 1.02 J/m² for this one", "Ba₃P₄ ends, before relaxing and in one cell of its face, in P, P at 1.1 Å, Ba₃ at 2.3 Å", "CaMg₂N₂ ends, before relaxing and in one cell of its face, in Mg, N at 0.6 Å, Ca at 2.2 Å"], "other_endings": [], "bonding": "shortest distance across 1.84 Å (N–P, the film's atom first); contacts within 1.17 times their covalent radii and 0.7 Å of both atoms' shortest: N–P 1.8 per nm² at 1.84 Å, Mg–P 3.6 per nm² at 2.53–2.72 Å, Mg–Ba 1.8 per nm² at 3.85 Å", "structure": {"cell_A": [[6.184, 0.0, 0.0], [3.092, 9.109, 0.0], [0.0, 0.0, 53.76]], "symbols": "P P Ba Ba Ba P P P P Ba Ba Ba P P P P Ba Ba Ba P P P P Ba Ba Ba P P P P Ba Ba Ba P P P P Ba Ba Ba P P Mg N Ca N Mg Mg N Ca N Mg Mg N Ca N Mg Mg N Ca N Mg Mg N Ca N Mg Mg N Ca N Mg Mg N Ca N Mg Mg N Ca N Mg Mg N Ca N Mg Mg N Ca N Mg Mg N Ca N Mg Mg N Ca N Mg Mg N Ca N Mg Mg N Ca N Mg Mg N Ca N Mg", "substrate_atoms": 42, "positions_from_the_learned_potential_A": [[4.9, 2.94, 6.81], [5.08, 4.74, 7.94], [5.09, 7.51, 9.04], [2.02, 3.93, 8.14], [4.99, 1.71, 9.49], [4.45, 4.7, 10.22], [1.82, 1.35, 10.35], [2.81, 6.13, 10.73], [3.12, 0.0, 11.55], [6.24, 5.98, 12.57], [0.0, 0.0, 12.66], [3.15, 3.08, 12.74], [6.15, 9.05, 13.81], [6.31, 3.16, 14.09], [4.77, 7.72, 14.93], [7.69, 4.5, 15.21], [7.78, 7.63, 16.29], [4.64, 4.55, 16.36], [1.6, 1.48, 16.44], [7.69, 4.61, 17.52], [4.77, 1.39, 17.8], [6.31, 5.95, 18.64], [6.15, 0.06, 18.92], [3.15, 6.03, 19.99], [3.1, 0.0, 20.07], [6.24, 3.08, 20.15], [9.24, 9.05, 21.22], [3.22, 3.16, 21.51], [7.86, 7.72, 22.34], [4.6, 4.5, 22.62], [4.68, 7.67, 23.67], [7.71, 4.55, 23.74], [4.67, 1.46, 23.85], [4.62, 4.61, 24.92], [1.48, 1.45, 25.34], [3.21, 5.95, 25.96], [3.02, 0.08, 26.24], [6.17, 6.14, 27.47], [3.09, 8.71, 27.54], [3.23, 3.08, 27.45], [2.98, 0.08, 28.46], [3.55, 5.71, 29.48], [3.46, 5.68, 46.95], [4.49, 3.86, 46.38], [2.46, 3.86, 44.79], [3.51, 5.68, 43.19], [4.53, 3.86, 42.65], [3.52, 5.68, 40.99], [4.54, 3.86, 40.44], [2.48, 3.86, 38.84], [3.52, 5.68, 37.25], [4.54, 3.86, 36.7], [3.51, 5.68, 35.04], [4.54, 3.87, 34.5], [2.5, 3.82, 32.89], [3.55, 5.66, 31.29], [4.68, 3.75, 30.74], [6.56, 7.5, 46.95], [7.58, 5.68, 46.38], [5.55, 5.68, 44.79], [6.6, 7.5, 43.19], [7.62, 5.68, 42.65], [6.61, 7.5, 40.99], [7.63, 5.68, 40.44], [5.58, 5.68, 38.84], [6.61, 7.5, 37.25], [7.63, 5.68, 36.7], [6.64, 7.5, 35.03], [7.64, 5.68, 34.49], [5.59, 5.73, 32.91], [6.66, 7.49, 31.45], [7.55, 5.66, 30.77], [3.46, 2.04, 46.95], [4.49, 0.21, 46.38], [2.46, 0.22, 44.79], [3.51, 2.04, 43.19], [4.53, 0.22, 42.65], [3.52, 2.04, 40.99], [4.54, 0.22, 40.44], [2.48, 0.22, 38.84], [3.52, 2.04, 37.25], [4.54, 0.22, 36.7], [3.54, 2.05, 35.04], [4.55, 0.22, 34.5], [2.54, 0.22, 32.95], [3.57, 2.05, 31.4], [4.53, 0.23, 30.69], [0.37, 0.21, 46.95], [4.49, 7.5, 46.38], [8.64, 7.5, 44.79], [0.42, 0.22, 43.19], [4.53, 7.5, 42.65], [0.43, 0.22, 40.99], [4.54, 7.5, 40.44], [8.67, 7.5, 38.84], [0.43, 0.22, 37.25], [4.54, 7.5, 36.7], [0.43, 0.21, 35.05], [4.55, 7.5, 34.49], [8.72, 7.53, 32.84], [0.43, 0.23, 31.29], [4.75, 7.75, 30.58], [6.56, 3.86, 46.95], [1.4, 2.04, 46.38], [5.55, 2.04, 44.79], [6.6, 3.86, 43.19], [1.44, 2.04, 42.65], [6.61, 3.86, 40.99], [1.45, 2.04, 40.44], [5.58, 2.04, 38.84], [6.61, 3.86, 37.25], [1.45, 2.04, 36.7], [6.62, 3.86, 35.03], [1.46, 2.03, 34.5], [5.62, 2.01, 32.9], [6.67, 3.82, 31.32], [1.54, 1.98, 30.7]], "relaxed_positions_A": [[4.9, 2.94, 6.81], [5.08, 4.74, 7.94], [5.09, 7.51, 9.04], [2.02, 3.93, 8.14], [4.99, 1.71, 9.49], [4.45, 4.7, 10.22], [1.82, 1.35, 10.35], [2.81, 6.13, 10.73], [3.12, 0.0, 11.55], [6.24, 5.98, 12.57], [0.0, 0.0, 12.66], [3.15, 3.08, 12.74], [6.15, 9.05, 13.81], [6.31, 3.16, 14.09], [4.77, 7.72, 14.93], [7.69, 4.5, 15.21], [7.78, 7.63, 16.29], [4.64, 4.55, 16.36], [1.6, 1.48, 16.44], [7.69, 4.61, 17.52], [4.77, 1.39, 17.8], [6.31, 5.95, 18.64], [6.15, 0.06, 18.92], [3.15, 6.03, 19.99], [3.1, 0.0, 20.07], [6.24, 3.08, 20.15], [9.24, 9.05, 21.22], [3.22, 3.16, 21.51], [7.86, 7.72, 22.34], [4.6, 4.5, 22.62], [4.67, 7.66, 23.7], [7.72, 4.56, 23.76], [4.66, 1.47, 23.86], [4.62, 4.63, 24.94], [1.49, 1.46, 25.35], [3.2, 5.93, 26.02], [3.02, 0.08, 26.23], [6.15, 6.13, 27.51], [3.12, 8.73, 27.6], [3.22, 3.07, 27.48], [3.02, 0.07, 28.46], [3.57, 5.7, 29.5], [3.47, 5.67, 46.99], [4.5, 3.85, 46.42], [2.46, 3.86, 44.84], [3.52, 5.68, 43.23], [4.54, 3.85, 42.69], [3.53, 5.68, 41.04], [4.55, 3.85, 40.48], [2.49, 3.85, 38.89], [3.53, 5.68, 37.29], [4.55, 3.85, 36.74], [3.52, 5.68, 35.08], [4.55, 3.87, 34.52], [2.52, 3.81, 32.93], [3.56, 5.65, 31.34], [4.66, 3.74, 30.77], [6.56, 7.5, 46.99], [7.59, 5.67, 46.42], [5.56, 5.68, 44.84], [6.61, 7.5, 43.23], [7.63, 5.68, 42.69], [6.62, 7.5, 41.04], [7.64, 5.68, 40.48], [5.58, 5.68, 38.89], [6.62, 7.5, 37.29], [7.64, 5.68, 36.74], [6.65, 7.49, 35.07], [7.65, 5.67, 34.52], [5.6, 5.72, 32.94], [6.67, 7.48, 31.46], [7.58, 5.65, 30.78], [3.47, 2.03, 46.99], [4.5, 0.21, 46.42], [2.46, 0.21, 44.84], [3.52, 2.03, 43.23], [4.54, 0.21, 42.69], [3.53, 2.03, 41.04], [4.55, 0.21, 40.48], [2.49, 0.21, 38.89], [3.53, 2.03, 37.29], [4.55, 0.21, 36.74], [3.54, 2.04, 35.08], [4.56, 0.22, 34.53], [2.54, 0.21, 32.98], [3.56, 2.04, 31.45], [4.53, 0.24, 30.72], [0.38, 0.21, 46.99], [4.5, 7.5, 46.42], [8.65, 7.5, 44.84], [0.43, 0.21, 43.23], [4.54, 7.5, 42.69], [0.43, 0.21, 41.04], [4.55, 7.5, 40.48], [8.67, 7.5, 38.89], [0.44, 0.21, 37.29], [4.55, 7.5, 36.74], [0.44, 0.2, 35.08], [4.56, 7.5, 34.52], [8.72, 7.53, 32.86], [0.44, 0.23, 31.3], [4.76, 7.73, 30.6], [6.56, 3.85, 46.99], [1.41, 2.03, 46.42], [5.56, 2.03, 44.84], [6.61, 3.85, 43.23], [1.45, 2.03, 42.69], [6.62, 3.85, 41.04], [1.45, 2.03, 40.48], [5.58, 2.03, 38.89], [6.62, 3.85, 37.29], [1.46, 2.03, 36.74], [6.62, 3.86, 35.07], [1.46, 2.03, 34.53], [5.61, 2.0, 32.94], [6.68, 3.81, 31.36], [1.53, 1.98, 30.76]], "largest_force_eV_per_A": 0.023}, "notes_on_the_results": {"known_limit": "An outer plane is only partly filled on Ba₃P₄(100) (which keeps P of a plane of P₂). Such a face's bare levels may be far from a real surface's, and so may the line-up where the crystals hardly bond. The comparison with measurements didn't count these among its partly filled polar planes. The crystals have begun to react or mix, which the values include, where atoms have lost at least half of their shortest bonds to their own crystal and are bonded to the other: 1 P of Ba₃P₄ (from P to N). Our DFT code often warns that a k-mesh, which is shifted off Γ, lacks the crystal's symmetry. For 107 bulk crystals with that warning, the HSE06 gaps were within 0.1 eV of VASP's. Its effect on the slabs is untested.", "warnings": ["Alone, the slab of Ba₃P₄ has states deep in its gap, as a face that isn't fully reconstructed does. Its bare levels, the dipole and the work may therefore be far from a real surface's.", "The joined cell has rearranged, moving an atom of P in Ba₃P₄ by 2.4 Å, and another search could end elsewhere.", "Alone, the slab of Ba₃P₄ has rearranged, moving an atom of P by 2.9 Å. Its bare levels are that slab's, and the work is measured against it."]}, "run_times": ["structure search with the learned potential PET-MAD and D3 (117 atoms): 133 s on 16 vCPUs (AMD EPYC).", "r²SCAN+rVV10 potentials and edges of a bulk crystal in our DFT code, 2 runs (5 to 14 atoms): 5 to 18 s each on 16 vCPUs (AMD EPYC, Intel Xeon).", "HSE06 band edges of a bulk crystal in our DFT code, 2 runs (5 to 14 atoms): 5 to 19 s each on 16 vCPUs (AMD EPYC).", "r²SCAN+rVV10 relaxation of a slab in our DFT code, 3 runs (42 to 117 atoms): 71 to 623 s each on 16 vCPUs (AMD EPYC, Intel Xeon).", "r²SCAN+rVV10 single point of a slab in our DFT code, 3 runs (42 to 117 atoms): 17 to 86 s each on 16 vCPUs (AMD EPYC, Intel Xeon)."]}